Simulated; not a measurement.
{"material": "Pnma Ni₂Ge(100) on P6₃mc CdSe(11-20)", "family": "metals on semiconductors and insulators", "design": {"substrate": "CdSe", "film": "Ni2Ge", "fit": 1}, "method": "One abrupt interface between two stoichiometric slabs in vacuum, at 0 K, with the film strained to the substrate. Indices are on the axes of each space group's standard setting. Each crystal was relaxed beforehand in r²SCAN+rVV10 in VASP. The learned potential PET-MAD ranked its faces and endings, and with D3 chose the arrangement, and but for magnetic metals and some other magnets set the film's thinning and inner displacements and each slab's far face, which DFT holds as they are. r²SCAN+rVV10 in our DFT code (PAW, 480 eV, dipole correction) relaxed up to 6 Å on each side of the interface, and the same atoms of each slab alone, for up to three pairs of endings. The values are those of the pair with the highest work of separation less the cost of its two cuts, which is the potential's less what the bare slabs gain in DFT. Band edges are those of the unstrained bulk crystals in HSE06, plus any spin–orbit shift from r²SCAN in VASP, lined up by the atoms' potentials in each slab's middle, and followed to the interface along any field there.", "check_against_measurements": {"summary": "The barriers were compared with published measurements on 249 pairs, whatever face was measured and with a pair's two barriers related by its measured gap, and were 0.45 eV off for electrons and 0.53 for holes (root mean square), with the largest misses on wide gaps. Their differences between two substrates under one metal beat predicting none, though for electrons only narrowly without the gaps of over 5 eV, but those between two metals on one substrate didn't: they were 0.44 eV off against 0.38, though 70% of those measured at 0.2 eV or more had the right sign. The works were compared with those of 62 pairs, mostly from liquid drops on ceramics or glass and then raised by 28% (the median by which the solid metals' calculated surface energies exceed their liquids' measured surface tensions), and were 0.76 J/m² too high on average, most of all on nitrides, SiC and diamond, and their differences were worse than predicting none (1.04 against 0.54 J/m²). The dipole is unchecked. Where two metals' barriers were calculated to differ by 0.65 eV or more, the measured difference was typically a third of that, so a ranking of metals is the calculation's, and may not hold in real contacts. The 25 electron barriers that were calculated at 0.6 eV or less, with 1.5 eV or more for holes, were 0.5 eV too low on average. About a fifth of the library was added after this comparison: most of its magnets, ordered alloys and semimetals, every crystal of over 24 atoms, and those with Pr, Nd or a noble gas. Eleven electron barriers with those metals, seven of them Cr's, were then 0.77 eV off, or 0.43 without Cr on BN, which was 2.2 eV too low. Three more were stopped unfinished.", "properties": {"electron barrier": {"bar": "missed, with an error in a change of substrate of 0.63 eV, against a bar of 0.40 and 1.31 for predicting no change", "least_change_taken_as_resolved": "0.65 eV"}, "hole barrier": {"bar": "missed, with an error in a change of substrate of 0.80 eV, against a bar of 0.40 and 1.71 for predicting no change", "least_change_taken_as_resolved": "0.8 eV"}}, "failed": {"a barrier's change between two metals on one substrate": "an error of 0.44 eV, against a bar of 0.40 and 0.38 for predicting no change", "work of separation": "an error in a change of 1.04 J/m², against a bar of 0.45 and 0.54 for predicting no change"}}, "known_limit": "Against measurements of liquid metals on crystals with a gap, this method's works of separation did worse than predicting no change. They are those of ideal, clean faces, and can be many times the measured ones, above all on diamond, SiC and nitrides.", "warnings": ["Nothing tests how far the two crystals would react in time, or whether this interface could be grown. Other faces, endings or oxygen contents can give very different values."], "caution": "Some of these results are doubtful; see the notes after them.", "substrate": {"formula": "CdSe", "space_group": "P6_3mc", "lattice_lengths_A": [4.328, 4.328, 7.049], "face": "(11-20)", "cells_in_the_ending": 1, "outer_planes_before_relaxing": "Cd₂Se₂, Cd₂Se₂ at 2.2 Å", "on_the_relaxed_bare_face": "each element's outermost atom lies at a depth of 0.0 Å for Se and 0.7 Å for Cd", "hse06_gap_eV": 1.46, "r2scan_rvv10_gap_without_spin_orbit_coupling_eV": 1.08, "spin_orbit_coupling_included": true, "bare_ionisation_energy_eV": 6.15, "bare_electron_affinity_eV": 4.69}, "film": {"formula": "Ni2Ge", "space_group": "Pnma", "lattice_lengths_A": [5.055, 3.787, 7.165], "face": "(100)", "cells_in_the_ending": 1, "outer_planes_before_relaxing": "Ni, NiGe at 0.7 Å, NiGe at 1.3 Å, Ni at 2.1 Å", "on_the_relaxed_bare_face": "each element's outermost atom lies at a depth of 0.0 Å for Ni and 0.3 Å for Ge", "note": "The lattice lengths are the unstrained crystal's, and the bare levels the strained film's.", "bare_work_function_eV": 4.91}, "fit": "2 cells of Ni₂Ge(100) on 1 of CdSe(11-20), with [001] along [0001], in 52.8 Å² and 104 atoms; the film is strained by −1.0% and −1.6% in the plane and +1.7% along its normal", "values": {"electron_barrier_eV": 0.24, "hole_barrier_eV": 1.22, "work_of_separation_J_per_m2": 1.1, "shortest_distance_across_A": 2.37, "interface_dipole_eV": -0.02}, "standard_errors": {"electron_barrier_eV": 0.2, "hole_barrier_eV": 0.2, "interface_dipole_eV": 0.2}, "definitions": {"electron_barrier_eV": "The substrate's conduction edge less the Fermi level.", "hole_barrier_eV": "The Fermi level less the substrate's valence edge.", "work_of_separation_J_per_m2": "The energy to part the interface into two relaxed slabs, with the film still strained.", "shortest_distance_across_A": "The shortest distance between an atom of the substrate and one of the film.", "interface_dipole_eV": "How far joining raises the film's levels against the substrate's, from where a common vacuum level puts them.", "standard_errors": "Rough allowances for tied endings, a field in a slab, charge in r²SCAN's bands or a semimetal's gap on the k-mesh. They aren't statistical, and leave out the method's own error."}, "search": ["the learned potential PET-MAD, with D3's dispersion, relaxed 32 placings, and has a work of separation of 1.13 J/m² for this one", "CdSe ends, before relaxing and in one cell of its face, in Cd₂Se₂, Cd₂Se₂ at 2.2 Å", "Ni₂Ge ends, before relaxing and in one cell of its face, in Ni, NiGe at 0.7 Å, NiGe at 1.3 Å, Ni at 2.1 Å"], "other_endings": [], "bonding": "shortest distance across 2.37 Å (Ni–Se, the film's atom first); contacts within 1.17 times their covalent radii and 0.7 Å of both atoms' shortest: Ni–Se 5.7 per nm² at 2.37–2.41 Å, Ni–Cd 9.5 per nm² at 2.62–3.04 Å, Ge–Cd 3.8 per nm² at 2.98 Å", "structure": {"cell_A": [[7.049, 0.0, 0.0], [0.0, 7.497, 0.0], [0.0, 0.0, 50.4]], "symbols": "Cd Cd Se Se Cd Cd Se Se Cd Cd Se Se Cd Cd Se Se Cd Cd Se Se Cd Cd Se Se Cd Cd Se Se Cd Cd Se Se Cd Cd Se Se Cd Cd Se Se Cd Cd Se Se Ni Ni Ge Ge Ni Ni Ni Ni Ge Ge Ni Ni Ni Ni Ge Ge Ni Ni Ni Ni Ge Ge Ni Ni Ni Ni Ge Ge Ni Ni Ni Ni Ge Ge Ni Ni Ni Ni Ge Ge Ni Ni Ni Ni Ge Ge Ni Ni Ni Ni Ge Ge Ni Ni Ni Ni Ge Ge Ni Ni", "substrate_atoms": 44, "positions_from_the_learned_potential_A": [[6.67, 4.56, 8.23], [3.14, 2.93, 8.23], [4.26, 5.13, 7.54], [0.74, 2.36, 7.54], [7.03, 1.24, 9.78], [3.5, 6.25, 9.78], [4.35, 1.27, 9.87], [0.82, 6.22, 9.87], [7.02, 4.98, 12.05], [3.49, 2.51, 12.05], [4.36, 5.01, 11.99], [0.84, 2.48, 11.99], [7.05, 1.25, 14.17], [3.52, 6.25, 14.17], [4.39, 1.25, 14.17], [0.87, 6.25, 14.17], [7.05, 5.0, 16.34], [3.52, 2.5, 16.34], [4.39, 5.0, 16.34], [0.87, 2.5, 16.34], [7.05, 1.25, 18.5], [3.52, 6.25, 18.5], [4.39, 1.25, 18.5], [0.87, 6.25, 18.5], [7.05, 5.0, 20.67], [3.52, 2.5, 20.67], [4.39, 5.0, 20.67], [0.87, 2.5, 20.67], [7.05, 1.25, 22.83], [3.52, 6.25, 22.83], [4.39, 1.25, 22.83], [0.87, 6.25, 22.83], [6.99, 5.04, 24.99], [3.55, 2.45, 25.03], [4.36, 4.96, 24.99], [0.9, 2.59, 24.93], [0.0, 1.41, 27.05], [3.45, 6.1, 27.19], [4.45, 1.06, 27.11], [0.85, 6.38, 27.09], [6.9, 5.97, 29.44], [3.8, 2.01, 29.44], [4.51, 4.66, 29.11], [1.09, 2.48, 29.22], [4.66, 6.19, 42.86], [0.11, 6.19, 42.14], [2.39, 6.19, 42.38], [5.93, 0.57, 42.47], [3.67, 0.57, 41.63], [1.26, 0.57, 41.01], [5.22, 6.19, 40.48], [2.76, 6.19, 39.96], [0.45, 6.19, 39.75], [4.03, 0.56, 39.34], [6.33, 0.56, 39.05], [1.76, 0.57, 38.44], [4.75, 6.18, 37.98], [0.18, 6.18, 37.36], [2.48, 6.19, 37.14], [6.01, 0.56, 36.75], [3.7, 0.56, 36.53], [1.23, 0.55, 35.9], [5.29, 6.2, 35.44], [2.8, 6.21, 34.86], [0.5, 6.21, 34.51], [3.96, 0.56, 34.15], [6.26, 0.56, 33.87], [1.69, 0.5, 33.34], [4.72, 6.17, 32.88], [0.11, 6.23, 32.15], [2.32, 6.22, 31.42], [5.88, 0.59, 31.45], [3.62, 0.59, 31.66], [1.11, 0.75, 30.85], [4.66, 2.44, 42.86], [0.11, 2.44, 42.14], [2.39, 2.44, 42.38], [5.93, 4.32, 42.47], [3.67, 4.32, 41.63], [1.26, 4.32, 41.01], [5.22, 2.44, 40.48], [2.76, 2.44, 39.96], [0.45, 2.44, 39.75], [4.03, 4.31, 39.34], [6.33, 4.31, 39.05], [1.76, 4.31, 38.44], [4.75, 2.43, 37.98], [0.18, 2.43, 37.36], [2.48, 2.44, 37.14], [6.01, 4.31, 36.75], [3.7, 4.31, 36.53], [1.23, 4.32, 35.86], [5.22, 2.42, 35.44], [2.76, 2.46, 34.77], [0.45, 2.4, 34.66], [3.99, 4.35, 34.18], [6.33, 4.31, 34.03], [1.79, 4.5, 33.27], [4.73, 2.5, 32.89], [0.1, 2.41, 32.39], [2.42, 2.5, 32.08], [5.93, 4.3, 31.7], [3.66, 4.36, 31.32], [1.09, 4.15, 30.91]], "relaxed_positions_A": [[6.67, 4.56, 8.23], [3.14, 2.93, 8.23], [4.26, 5.13, 7.54], [0.74, 2.36, 7.54], [7.03, 1.24, 9.78], [3.5, 6.25, 9.78], [4.35, 1.27, 9.87], [0.82, 6.22, 9.87], [7.02, 4.98, 12.05], [3.49, 2.51, 12.05], [4.36, 5.01, 11.99], [0.84, 2.48, 11.99], [7.05, 1.25, 14.17], [3.52, 6.25, 14.17], [4.39, 1.25, 14.17], [0.87, 6.25, 14.17], [7.05, 5.0, 16.34], [3.52, 2.5, 16.34], [4.39, 5.0, 16.34], [0.87, 2.5, 16.34], [7.05, 1.25, 18.5], [3.52, 6.25, 18.5], [4.39, 1.25, 18.5], [0.87, 6.25, 18.5], [7.05, 5.0, 20.67], [3.52, 2.5, 20.67], [4.39, 5.0, 20.67], [0.87, 2.5, 20.67], [7.05, 1.25, 22.83], [3.52, 6.25, 22.83], [4.39, 1.25, 22.83], [0.87, 6.25, 22.83], [6.96, 5.05, 24.98], [3.52, 2.46, 25.01], [4.34, 4.96, 24.98], [0.88, 2.59, 24.93], [-0.06, 1.41, 27.06], [3.43, 6.07, 27.22], [4.39, 1.05, 27.07], [0.83, 6.4, 27.05], [6.93, 5.96, 29.43], [3.66, 1.94, 29.41], [4.53, 4.59, 29.08], [0.98, 2.51, 29.25], [4.68, 6.2, 42.9], [0.13, 6.2, 42.18], [2.41, 6.2, 42.42], [5.95, 0.58, 42.51], [3.69, 0.58, 41.67], [1.28, 0.58, 41.05], [5.24, 6.2, 40.52], [2.78, 6.2, 40.0], [0.47, 6.2, 39.79], [4.05, 0.58, 39.38], [6.35, 0.58, 39.09], [1.78, 0.58, 38.48], [4.77, 6.2, 38.02], [0.19, 6.2, 37.4], [2.5, 6.2, 37.18], [6.03, 0.58, 36.79], [3.72, 0.57, 36.57], [1.23, 0.56, 35.91], [5.35, 6.21, 35.46], [2.83, 6.21, 34.9], [0.54, 6.22, 34.5], [4.0, 0.56, 34.17], [6.29, 0.56, 33.89], [1.76, 0.51, 33.36], [4.71, 6.16, 32.9], [0.15, 6.22, 32.17], [2.39, 6.22, 31.46], [5.91, 0.57, 31.48], [3.65, 0.6, 31.66], [1.1, 0.73, 30.85], [4.68, 2.46, 42.9], [0.13, 2.45, 42.18], [2.41, 2.46, 42.42], [5.95, 4.33, 42.51], [3.69, 4.33, 41.67], [1.28, 4.33, 41.05], [5.24, 2.45, 40.52], [2.78, 2.45, 40.0], [0.47, 2.45, 39.79], [4.05, 4.33, 39.38], [6.35, 4.33, 39.09], [1.78, 4.33, 38.48], [4.77, 2.45, 38.02], [0.19, 2.45, 37.4], [2.5, 2.45, 37.18], [6.03, 4.33, 36.79], [3.72, 4.32, 36.57], [1.22, 4.34, 35.89], [5.29, 2.44, 35.46], [2.8, 2.46, 34.82], [0.5, 2.42, 34.64], [4.02, 4.36, 34.22], [6.35, 4.32, 34.02], [1.85, 4.47, 33.3], [4.73, 2.51, 32.92], [0.11, 2.41, 32.39], [2.43, 2.49, 32.07], [5.93, 4.31, 31.7], [3.67, 4.32, 31.31], [1.09, 4.18, 30.93]], "largest_force_eV_per_A": 0.022}, "notes_on_the_results": {"warnings": ["The Fermi level has reached r²SCAN's own conduction band, whose carriers hold it back, so the barriers are less sure. The edges are read just behind the relaxed atoms."]}, "run_times": ["structure search with the learned potential PET-MAD and D3 (104 atoms): 141 s on 16 vCPUs (Intel Xeon).", "r²SCAN+rVV10 potentials and edges of a bulk crystal in our DFT code (4 atoms): 6 s on 16 vCPUs (AMD EPYC).", "HSE06 band edges of a bulk crystal in our DFT code (4 atoms): 26 s on 16 vCPUs (Intel Xeon).", "r²SCAN+rVV10 relaxation of a slab in our DFT code, 3 runs (44 to 104 atoms): 21 to 312 s each on 16 vCPUs (AMD EPYC).", "r²SCAN+rVV10 single point of a slab in our DFT code, 3 runs (44 to 104 atoms): 75 to 411 s each on 16 vCPUs (AMD EPYC)."]}